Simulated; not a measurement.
{"reaction": "IrCl(CO)3 + SiH2I2 → IrI(CO)3 + SiH2ClI", "what": "Exchange of ligands in the gas: Cl on Ir changes places with I on the Si of SiH2I2.", "about": "One reaction of two uncharged molecules in the gas. The first is a precursor for atomic layer or chemical vapour deposition, a fragment of one or the product of its earlier exchanges, and the other a co-reactant, etchant, by-product or radical that it may meet. Such reactions run where doses overlap, and are only analogues of those on a surface. The reaction was listed by rule, so the same pair may react faster in another way, and its molecules may never have been made. Each is taken as a monomer, though some, such as BH3 and many of Al's, dimerise. Formulas show which atoms are joined, and no multiple bonds.", "method": {"program": "PySCF 2.15.1, in Gaussian basis sets with density fitting. Elements beyond Kr have scalar-relativistic core potentials, and lighter ones no relativity.", "search": "The learned potential OrbMol-v2 searched each molecule's shapes, conformers and spins. It sought the path from random guesses with the bonds half made, and by drawing the free molecules together, and followed each saddle down on both sides. Isomers of one complex are taken to interconvert freely.", "structures": "The lowest few forms of each molecule and the lowest path's saddles were relaxed in ωB97X-D3(BJ), in def2-TZVP with def2-SVP on C and H. So were that path's intermediates, and the reactants' complex and the deepest one where the potential binds them by over 34 kJ/mol, in one whole spin. That functional also gave the harmonic vibrations (by finite differences), the dipoles, the Mayer bond orders and the Hirshfeld charges, whose free atoms are spherical, spin-restricted Hartree–Fock ones.", "energies": "Single points on those structures in def2-TZVPD, with no counterpoise correction. ωB97M-V is the main method, and each molecule has the spin that is lowest in it. Open shells are unrestricted, and so is a singlet saddle, pair's complex or molecule with a partly filled d shell, where ωB97X-D3(BJ) finds that lower. Those states were tested for stability only in that functional, from which the others start. The d⁰ molecules of Cr, Ru and Os were tested too, unless a doubt says otherwise, but are taken as open shells only where all four functionals prefer that by 8 kJ/mol or more, since exact exchange favours it. Other singlet molecules are restricted and untested. r²SCAN has no exact exchange, and usually puts barriers too low. Spin–orbit coupling is left out, but for the levels of free O, OH and halogen atoms, which are from separate first-order PBE0 runs in our DFT code.", "CCSD(T)": "On restricted Hartree–Fock orbitals with a frozen core, in def2-TZVPP, plus MP2's change on going to def2-QZVPP. It isn't extrapolated to a complete basis. Transition metals' outer s and p shells, and the d shells of Ga to Br and In to I, are correlated in these valence bases with no counterpoise correction, which overbinds their saddles and complexes (by up to 26 kJ/mol, or 39%, in a few tests in MP2).", "thermal_terms": "Ideal gases at 1 bar, of rigid rotors with unscaled harmonic vibrations, each in one conformer. The entropy of modes under about 100 cm⁻¹ is damped by Grimme's formula. All the methods share these terms.", "rates": "Transition-state theory from the free reactants over each saddle, with Eckart's tunnelling. That is in series with their meeting, as hard spheres 5 Å across, and with the products' parting, by detailed balance with such a meeting (or for a single product, with its falling apart at kT/h). They're forward rates, in the limit of high pressure, with any complex in a steady state. An error of 10 kJ/mol changes one eightfold at 300 °C. The shared entropies' error can be tenfold too, and isn't in the spread."}, "known_errors": ["Against measurements on small molecules, ωB97M-V missed three of our five marks. Its reaction enthalpies are off by 7 kJ/mol on average (8%) in 27 cases with no transition metal, which passed, and by 20 (24%) in 14 with one, which missed. Its 16 rates of abstraction are off threefold on average, which passed. Its 12 other rates are off twentyfold, and their changes between like cases by 106%, which missed. The worst are its only two of transition metals: Ti(NMe2)4 with NH3 is ten million times too slow, for no known reason, and Fe(CO)4 with H2, which changes spin, 20,000 times too fast. Its 20 activation energies are off by 7 kJ/mol (42%), which missed. In that order CCSD(T), which lacks that Ti case, is off by 6%, 16%, elevenfold, eightfold and 21%. Four more cases have no calculated rate. Nearly all the rates are of silanes and germanes, and none is of Mo, W, Ru, Rh or Ir, nor of an exchange between centres, a silylation, an addition to an oxo or a transfer of O.", "In 47 random cases with a rate, most of them small, a separate search from other random starts gave one over ten times higher in 1 (2%), by 300,000 times, and over ten times lower in 2.", "DFT refines only the potential's lowest saddle for a stage, unless that fails. "], "molecules": {"IrCl(CO)3": {"spin": "singlet", "reacting_bonds": ["Ir–Cl 2.33 Å, order 0.75"], "charges_e": ["Ir -0.00"], "dipole_D": 2.78, "symmetry_number": 2}, "SiH2I2": {"spin": "singlet", "reacting_bonds": ["Si–I 2.41 Å, order 1.18"], "charges_e": ["Si +0.24"], "dipole_D": 0.84, "symmetry_number": 2}, "IrI(CO)3": {"spin": "singlet", "reacting_bonds": ["Ir–I 2.62 Å, order 0.75"], "charges_e": ["Ir -0.04"], "dipole_D": 2.47, "symmetry_number": 2}, "SiH2ClI": {"spin": "singlet", "reacting_bonds": ["Si–Cl 2.04 Å, order 1.18"], "charges_e": ["Si +0.30"], "dipole_D": 1.06, "symmetry_number": 1}}, "reaction_enthalpy_at_298_K_kJ_mol": {"ωB97M-V": -49.1, "PW6B95-D3(BJ)": -48.4, "PBE0-D3(BJ)": -47.6, "r²SCAN-D4": -46.9, "CCSD(T)": -52.2, "range": "5.3 kJ/mol, 11% of their mean size", "signs": "agree"}, "of_which_zero_point_kJ_mol": 0.8, "reaction_entropy_at_298_K_J_mol_K": 2.0, "ωB97M-V_reaction_free_energy_at_1_bar_kJ_mol": {"100 °C": -49.8, "200 °C": -50.0, "300 °C": -50.2, "400 °C": -50.3}, "paths": [{"whole_spin": "singlet", "tries": 240, "path": "The lowest found. A lower one may exist.", "stages": [{"saddle_between": "the reactants' complex and the products' complex, by descents in DFT", "imaginary_mode_cm-1": "100i", "enthalpy_over_the_free_reactants_at_298_K_kJ_mol": {"ωB97M-V": 52.0, "PW6B95-D3(BJ)": 45.6, "PBE0-D3(BJ)": 38.4, "r²SCAN-D4": 43.9, "range": "13.6 kJ/mol, 30% of their mean size", "signs": "agree"}, "of_which_zero_point_kJ_mol": 2.5, "entropy_at_298_K_J_mol_K": -184.8, "parting": ["Ir–Cl 2.61 Å, order 0.28", "Si–I 2.67 Å, order 0.70"], "forming": ["Ir–I 2.66 Å, order 0.56", "Si–Cl 2.26 Å, order 0.76"], "charge_on_the_first_reactants_atoms_e": 0.04, "structure_Å": "Ir 0.00 0.00 0.00; C -0.97 0.90 1.41; O -1.60 1.40 2.21; C 0.73 -1.22 1.23; O 1.17 -1.96 1.97; C 0.16 -1.28 -1.44; O 0.18 -2.04 -2.29; Cl 1.85 1.74 -0.63; I -0.68 4.83 -3.05; Si 0.64 3.50 -1.38; H 1.93 4.05 -1.85; H 0.18 4.00 -0.08; I -1.23 1.63 -1.71"}]}], "rates": {"°C": [100, 200, 300, 400], "log10_rate_constant_cm3_per_molecule_and_s": {"ωB97M-V": [-23.5, -21.8, -20.7, -20.0], "PW6B95-D3(BJ)": [-22.6, -21.1, -20.2, -19.5], "PBE0-D3(BJ)": [-21.5, -20.3, -19.5, -18.9], "r²SCAN-D4": [-22.3, -20.9, -20.0, -19.3], "range": [2.0, 1.5, 1.2, 1.1]}, "ωB97M-V_log10_chance_per_collision": [-13.7, -12.1, -11.1, -10.4], "ωB97M-V_limited_at_300_°C_by": "a saddle", "ωB97M-V_tunnelling_factor_at_the_highest_saddle": [1.0, 1.0, 1.0, 1.0]}, "run_times": ["search over shapes, conformers and spins, with the learned potential OrbMol-v2, 4 runs (5 to 8 atoms): 13 to 35 s each on 4 vCPUs (AMD EPYC).", "ωB97X-D3(BJ) relaxations and vibrations, and single points in four functionals, in PySCF, 2 runs (8 atoms): 2,636 to 3,676 s each on 16 vCPUs (AMD EPYC, Intel Xeon).", "ωB97X-D3(BJ) relaxations and vibrations, and single points in four functionals, in PySCF, 2 runs (5 atoms): 95 to 118 s each on 4 vCPUs (AMD EPYC).", "search for a reaction's path, with the learned potential OrbMol-v2, 2 runs (13 atoms): 541 to 769 s each on 16 vCPUs (AMD EPYC).", "ωB97X-D3(BJ) saddle search and vibrations, and single points in four functionals, in PySCF (13 atoms): 11,116 s on 16 vCPUs (Intel Xeon).", "CCSD(T) in a triple-zeta basis, and MP2 in that and a quadruple-zeta one, in PySCF, 2 runs (8 atoms): 1,254 to 2,208 s each on 16 vCPUs (AMD EPYC).", "CCSD(T) in a triple-zeta basis, and MP2 in that and a quadruple-zeta one, in PySCF (5 atoms): 122 s on 8 vCPUs (AMD EPYC).", "CCSD(T) in a triple-zeta basis, and MP2 in that and a quadruple-zeta one, in PySCF (5 atoms): 82 s on 4 vCPUs (AMD EPYC)."]}